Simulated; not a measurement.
{"reaction": "TiFI3 + HF → TiF2I2 + HI", "what": "Protolysis in the gas: the F of HF takes the place of I on Ti, and that leaves with its H.", "about": "One reaction of two uncharged molecules in the gas. The first is a precursor for atomic layer or chemical vapour deposition, a fragment of one or the product of its earlier exchanges, and the other a co-reactant, etchant, by-product or radical that it may meet. Such reactions run where doses overlap, and are only analogues of those on a surface. The reaction was listed by rule, so the same pair may react faster in another way, and its molecules may never have been made. Each is taken as a monomer, though some, such as BH3 and many of Al's, dimerise. Formulas show which atoms are joined, and no multiple bonds.", "method": {"program": "PySCF 2.15.1, in Gaussian basis sets with density fitting. Elements beyond Kr have scalar-relativistic core potentials, and lighter ones no relativity.", "search": "The learned potential OrbMol-v2 searched each molecule's shapes, conformers and spins. It sought the path from random guesses with the bonds half made, and by drawing the free molecules together, and followed each saddle down on both sides. Isomers of one complex are taken to interconvert freely.", "structures": "The lowest few forms of each molecule and the lowest path's saddles were relaxed in ωB97X-D3(BJ), in def2-TZVP with def2-SVP on C and H. So were that path's intermediates, and the reactants' complex and the deepest one where the potential binds them by over 34 kJ/mol, in one whole spin. That functional also gave the harmonic vibrations (by finite differences), the dipoles, the Mayer bond orders and the Hirshfeld charges, whose free atoms are spherical, spin-restricted Hartree–Fock ones.", "energies": "Single points on those structures in def2-TZVPD, with no counterpoise correction. ωB97M-V is the main method, and each molecule has the spin that is lowest in it. Open shells are unrestricted, and so is a singlet saddle, pair's complex or molecule with a partly filled d shell, where ωB97X-D3(BJ) finds that lower. Those states were tested for stability only in that functional, from which the others start. The d⁰ molecules of Cr, Ru and Os were tested too, unless a doubt says otherwise, but are taken as open shells only where all four functionals prefer that by 8 kJ/mol or more, since exact exchange favours it. Other singlet molecules are restricted and untested. r²SCAN has no exact exchange, and usually puts barriers too low. Spin–orbit coupling is left out, but for the levels of free O, OH and halogen atoms, which are from separate first-order PBE0 runs in our DFT code.", "CCSD(T)": "On restricted Hartree–Fock orbitals with a frozen core, in def2-TZVPP, plus MP2's change on going to def2-QZVPP. It isn't extrapolated to a complete basis. Transition metals' outer s and p shells, and the d shells of Ga to Br and In to I, are correlated in these valence bases with no counterpoise correction, which overbinds their saddles and complexes (by up to 26 kJ/mol, or 39%, in a few tests in MP2).", "thermal_terms": "Ideal gases at 1 bar, of rigid rotors with unscaled harmonic vibrations, each in one conformer. The entropy of modes under about 100 cm⁻¹ is damped by Grimme's formula. All the methods share these terms.", "rates": "Transition-state theory from the free reactants over each saddle, with Eckart's tunnelling. That is in series with their meeting, as hard spheres 5 Å across, and with the products' parting, by detailed balance with such a meeting (or for a single product, with its falling apart at kT/h). They're forward rates, in the limit of high pressure, with any complex in a steady state. An error of 10 kJ/mol changes one eightfold at 300 °C. The shared entropies' error can be tenfold too, and isn't in the spread."}, "known_errors": ["Against measurements on small molecules, ωB97M-V missed three of our five marks. Its reaction enthalpies are off by 7 kJ/mol on average (8%) in 27 cases with no transition metal, which passed, and by 20 (24%) in 14 with one, which missed. Its 16 rates of abstraction are off threefold on average, which passed. Its 12 other rates are off twentyfold, and their changes between like cases by 106%, which missed. The worst are its only two of transition metals: Ti(NMe2)4 with NH3 is ten million times too slow, for no known reason, and Fe(CO)4 with H2, which changes spin, 20,000 times too fast. Its 20 activation energies are off by 7 kJ/mol (42%), which missed. In that order CCSD(T), which lacks that Ti case, is off by 6%, 16%, elevenfold, eightfold and 21%. Four more cases have no calculated rate. Nearly all the rates are of silanes and germanes, and none is of Mo, W, Ru, Rh or Ir, nor of an exchange between centres, a silylation, an addition to an oxo or a transfer of O.", "In 47 random cases with a rate, most of them small, a separate search from other random starts gave one over ten times higher in 1 (2%), by 300,000 times, and over ten times lower in 2.", "DFT refines only the potential's lowest saddle for a stage, unless that fails. "], "molecules": {"TiFI3": {"spin": "singlet", "reacting_bonds": ["Ti–I 2.50 Å, order 1.29"], "dipole_D": 0.71, "symmetry_number": 3}, "HF": {"spin": "singlet", "reacting_bonds": ["H–F 0.93 Å, order 0.97"], "dipole_D": 1.9, "symmetry_number": 1}, "TiF2I2": {"spin": "singlet", "reacting_bonds": ["Ti–F 1.73 Å, order 1.03"], "dipole_D": 0.73, "symmetry_number": 2}, "HI": {"spin": "singlet", "reacting_bonds": ["H–I 1.61 Å, order 0.99"], "dipole_D": 0.51, "symmetry_number": 1}}, "reaction_enthalpy_at_298_K_kJ_mol": {"ωB97M-V": -43.2, "PW6B95-D3(BJ)": -27.9, "PBE0-D3(BJ)": -27.5, "r²SCAN-D4": -38.8, "CCSD(T)": -17.8, "range": "25.4 kJ/mol, 82% of their mean size", "signs": "agree"}, "of_which_zero_point_kJ_mol": -6.0, "reaction_entropy_at_298_K_J_mol_K": 11.7, "ωB97M-V_reaction_free_energy_at_1_bar_kJ_mol": {"100 °C": -48.0, "200 °C": -49.8, "300 °C": -51.7, "400 °C": -53.7}, "paths": [{"whole_spin": "singlet", "tries": 192, "path": "The lowest found. A lower one may exist.", "stages": [{"saddle_between": "the reactants' complex and the products' complex, by descents in DFT", "imaginary_mode_cm-1": "797i", "enthalpy_over_the_free_reactants_at_298_K_kJ_mol": {"ωB97M-V": 29.4, "PW6B95-D3(BJ)": 32.5, "PBE0-D3(BJ)": 27.1, "r²SCAN-D4": 13.9, "CCSD(T)": 41.3, "range": "27.4 kJ/mol, 95% of their mean size", "signs": "agree"}, "of_which_zero_point_kJ_mol": -7.3, "entropy_at_298_K_J_mol_K": -130.3, "parting": ["Ti–I 2.90 Å, order 0.58", "H–F 1.23 Å, order 0.34"], "forming": ["Ti–F 1.95 Å, order 0.56", "H–I 1.81 Å, order 0.58"], "charge_on_the_first_reactants_atoms_e": 0.05, "structure_Å": "Ti 0.00 0.00 0.00; F 1.21 0.56 1.10; I 1.13 0.56 -2.19; I -1.07 -1.58 2.19; I -1.93 1.59 -0.03; F -0.36 -1.81 -0.62; H -0.79 -2.13 0.49"}]}], "rates": {"°C": [100, 200, 300, 400], "log10_rate_constant_cm3_per_molecule_and_s": {"ωB97M-V": [-17.2, -16.2, -15.5, -15.0], "PW6B95-D3(BJ)": [-17.6, -16.5, -15.8, -15.2], "PBE0-D3(BJ)": [-16.8, -15.9, -15.3, -14.8], "r²SCAN-D4": [-15.0, -14.5, -14.1, -13.8], "CCSD(T)": [-18.8, -17.5, -16.6, -15.9], "range": [3.8, 3.0, 2.5, 2.1]}, "ωB97M-V_log10_chance_per_collision": [-7.9, -6.9, -6.3, -5.8], "ωB97M-V_limited_at_300_°C_by": "a saddle", "ωB97M-V_tunnelling_factor_at_the_highest_saddle": [1.5, 1.3, 1.2, 1.1]}, "run_times": ["search over shapes, conformers and spins, with the learned potential OrbMol-v2, 4 runs (2 to 5 atoms): 7 to 23 s each on 4 vCPUs (AMD EPYC, Intel Xeon).", "ωB97X-D3(BJ) relaxations and vibrations, and single points in four functionals, in PySCF, 2 runs (5 atoms): 261 to 345 s each on 8 vCPUs (AMD EPYC).", "ωB97X-D3(BJ) relaxations and vibrations, and single points in four functionals, in PySCF, 2 runs (2 atoms): 10 to 11 s each on 4 vCPUs (AMD EPYC).", "search for a reaction's path, with the learned potential OrbMol-v2, 2 runs (7 atoms): 138 to 173 s each on 16 vCPUs (AMD EPYC).", "ωB97X-D3(BJ) saddle search and vibrations, and single points in four functionals, in PySCF (7 atoms): 1,494 s on 8 vCPUs (AMD EPYC).", "CCSD(T) in a triple-zeta basis, and MP2 in that and a quadruple-zeta one, in PySCF, 2 runs (5 to 7 atoms): 1,041 to 2,293 s each on 16 vCPUs (AMD EPYC).", "CCSD(T) in a triple-zeta basis, and MP2 in that and a quadruple-zeta one, in PySCF, 2 runs (2 atoms): 4 to 5 s each on 4 vCPUs (AMD EPYC).", "CCSD(T) in a triple-zeta basis, and MP2 in that and a quadruple-zeta one, in PySCF (5 atoms): 534 s on 8 vCPUs (AMD EPYC)."]}